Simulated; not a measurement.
{"subject": "Diffusion of the Al vacancy along the Σ5 (210)[001] symmetric tilt boundary of NiAl (CsCl type)", "series": ["Vacancies, alone or with a guest, diffusing along the Σ5 (210)[001] symmetric tilt boundary of NiAl (CsCl type), in which the moving element changes", "Diffusion of the Al vacancy along grain boundaries of NiAl (CsCl type), in which the boundary changes"], "method": "Plane-wave PAW r²SCAN, at a cutoff of 480 eV, with no spin–orbit coupling, zero-point energy, tunnelling or entropy. The periodic cell has 176 sites and one defect, 8.6 Å from its images. Its size is fixed, as are the atoms at its second boundary, 14.4 Å away. The perfect crystal's cell has 128 sites, and meshes that are about as dense. A learned potential proposed the defect's forms and the hops between them, some of several atoms at once, within about 4.5 Å of the boundary. An optimiser of ours then relaxed on r²SCAN's forces the forms that might be lowest, and the forms and saddles of the lowest routes, aiming at 0.03 eV/Å, on 5 k-points and with a Gaussian smearing of 0.25 eV. Those runs had no spin. Each relaxed hop was traced from end to end, in steps that move no atom by more than about 1 Å, so a short one may have no points but its ends and its top. No frequencies were calculated. Each energy is a single point on 27 k-points, with a search for lower electronic states, extrapolated from a smearing of 0.15 eV. There the program solves a few k-points and interpolates to the rest, and the search's trials take a coarser mesh. The other methods are such single points on r²SCAN's deciding structures, on 27 k-points, scaled to their own volume of NiAl: PBEsol (360 eV, lengths × 0.9993) and RPBE (360 eV, lengths × 1.0186). Lengths, charges and moments are r²SCAN's. A route is a chain of hops that carries the defect on without end, at least partly along the named direction, and its migration barrier is its highest point over that defect's lowest form. Either element could hop into the vacancy, making antisites near it (up to three in the search's starts), so the defect is any such group that lacks one Al atom, and it travels whole. Routes that need a second vacancy are left out. The clean boundary has the crystal's composition, and a strongly bound defect may mean that a real one doesn't. Each migration barrier counts from the lowest state in its own cell, so where the boundary binds the mover it can have a higher one than the crystal and still carry more.", "known_errors": "In random cases without a gap, a second search, twice as hard and on another potential, changed the easiest direction's value by 0.03 eV on average (2% of the mean value), and by over 0.1 eV in 4 of 32, and the other direction's by 0.02 eV on average (1% of the mean value), and by over 0.1 eV in 3 of 32. In tests, mostly of metals' grain boundaries, a new search in a cell of about twice the area changed the easiest direction's value by 0.15 eV on average (8% of the mean value), and by over 0.1 eV in 7 of 12, and the other direction's by 0.13 eV on average (6% of the mean value), and by over 0.1 eV in 3 of 11. One ordered boundary or interface at 0 K isn't a real one, which is more disordered and has many routes. ", "lab_check": "Too few measurements could be compared to pass or fail our migration barriers in conducting compounds. The mean error of r²SCAN was 1.56 eV for 3 loosely measured activation energies of guests in films of TiN (205% of their size, with all of ours too high). Such measurements disagree widely, and a film may have open gaps between its grains.", "clean_boundary": {"method": "r²SCAN", "crystal": "CsCl type", "sigma": 5, "disorientation_deg": 36.87, "energy_J_m2": 1.189, "excess_volume_A": 0.34, "work_of_separation_J_m2": 3.28, "roomiest_hole_radius_A": 1.98, "roomiest_hole_radius_in_the_bulk_A": 1.6, "repeat_in_coincidence_cells": 1, "found_by": "A search of 932 trials on interatomic potentials, ranked by the learned PET-MAD, varied the grains' slide, the boundary's number of atoms and its repeat, at the crystal's composition. r²SCAN relaxed the lowest candidates, and this is the lowest of those that ended soundly, or the simplest that ties with it."}, "in_the_perfect_crystal": [{"defect": "the Al vacancy", "searched": {"PET-MAD": {"starts": 131, "forms": 92, "paths": 48}, "r²SCAN": {"forms": 8, "paths": 1}}, "forms": [{"form": "A", "antisites": ["Ni on Al, 2.5 Å from the empty site"], "element_of_the_empty_site": "Ni", "emptiest_Ni_site_before_it_was_emptied": {"neighbours_A": {"Al": [2.48, 2.48, 2.48, 2.48, 2.48, 2.48, 2.48, 2.48], "Ni": [2.86, 2.86, 2.86, 2.86, 2.86, 2.86]}, "next_atom_beyond_those_A": 4.05, "Voronoi_volume_A3": 11.7}, "nearest_atom_to_that_site_now_A": 2.33, "over_the_lowest_form_eV": {"r²SCAN": 0.0}}, {"form": "B", "antisites": ["Ni on Al, 4.7 Å from the empty site"], "element_of_the_empty_site": "Ni", "emptiest_Ni_site_before_it_was_emptied": {"neighbours_A": {"Al": [2.48, 2.48, 2.48, 2.48, 2.48, 2.48, 2.48, 2.48], "Ni": [2.86, 2.86, 2.86, 2.86, 2.86, 2.86]}, "next_atom_beyond_those_A": 4.05, "Voronoi_volume_A3": 11.7}, "nearest_atom_to_that_site_now_A": 2.42, "over_the_lowest_form_eV": {"r²SCAN": 0.09}}, {"form": "C", "emptiest_Al_site_before_it_was_emptied": {"neighbours_A": {"Ni": [2.48, 2.48, 2.48, 2.48, 2.48, 2.48, 2.48, 2.48], "Al": [2.86, 2.86, 2.86, 2.86, 2.86, 2.86]}, "next_atom_beyond_those_A": 4.05, "Voronoi_volume_A3": 11.7}, "nearest_atom_to_that_site_now_A": 2.45, "over_the_lowest_form_eV": {"r²SCAN": 0.48}}, {"form": "D", "antisites": ["Al on Ni, 5.0 Å from the empty site", "Ni on Al, 2.5 Å from the empty site", "Ni on Al, 4.7 Å from the empty site"], "element_of_the_empty_site": "Ni", "emptiest_Ni_site_before_it_was_emptied": {"neighbours_A": {"Al": [2.48, 2.48, 2.48, 2.48, 2.48, 2.48, 2.48, 2.48], "Ni": [2.86, 2.86, 2.86, 2.86, 2.86, 2.86]}, "next_atom_beyond_those_A": 4.05, "Voronoi_volume_A3": 11.7}, "nearest_atom_to_that_site_now_A": 2.07, "over_the_lowest_form_eV": {"r²SCAN": 1.71}}, {"form": "E", "antisites": ["Al on Ni, 4.0 Å from the empty site", "Ni on Al, 2.5 Å from the empty site", "Ni on Al, 4.7 Å from the empty site"], "element_of_the_empty_site": "Ni", "emptiest_Ni_site_before_it_was_emptied": {"neighbours_A": {"Al": [2.48, 2.48, 2.48, 2.48, 2.48, 2.48, 2.48, 2.48], "Ni": [2.86, 2.86, 2.86, 2.86, 2.86, 2.86]}, "next_atom_beyond_those_A": 4.05, "Voronoi_volume_A3": 11.7}, "nearest_atom_to_that_site_now_A": 2.27, "over_the_lowest_form_eV": {"r²SCAN": 1.79}}, {"form": "F", "antisites": ["Al on Ni, 4.0 Å from the empty site", "Ni on Al, 2.5 Å from the empty site", "Ni on Al, 4.7 Å from the empty site"], "element_of_the_empty_site": "Ni", "emptiest_Ni_site_before_it_was_emptied": {"neighbours_A": {"Al": [2.48, 2.48, 2.48, 2.48, 2.48, 2.48, 2.48, 2.48], "Ni": [2.86, 2.86, 2.86, 2.86, 2.86, 2.86]}, "next_atom_beyond_those_A": 4.05, "Voronoi_volume_A3": 11.7}, "nearest_atom_to_that_site_now_A": 2.23, "over_the_lowest_form_eV": {"r²SCAN": 1.84}}, {"form": "G", "antisites": ["Al on Ni, 5.0 Å from the empty site", "Ni on Al, 4.7 Å from the empty site", "Ni on Al, 4.7 Å from the empty site"], "element_of_the_empty_site": "Ni", "emptiest_Ni_site_before_it_was_emptied": {"neighbours_A": {"Al": [2.48, 2.48, 2.48, 2.48, 2.48, 2.48, 2.48, 2.48], "Ni": [2.86, 2.86, 2.86, 2.86, 2.86, 2.86]}, "next_atom_beyond_those_A": 4.05, "Voronoi_volume_A3": 11.7}, "nearest_atom_to_that_site_now_A": 2.18, "over_the_lowest_form_eV": {"r²SCAN": 1.9}}, {"form": "H", "antisites": ["Al on Ni, 4.0 Å from the empty site", "Ni on Al, 4.7 Å from the empty site", "Ni on Al, 4.7 Å from the empty site"], "element_of_the_empty_site": "Ni", "emptiest_Ni_site_before_it_was_emptied": {"neighbours_A": {"Al": [2.48, 2.48, 2.48, 2.48, 2.48, 2.48, 2.48, 2.48], "Ni": [2.86, 2.86, 2.86, 2.86, 2.86, 2.86]}, "next_atom_beyond_those_A": 4.05, "Voronoi_volume_A3": 11.7}, "nearest_atom_to_that_site_now_A": 2.38, "over_the_lowest_form_eV": {"r²SCAN": 1.95}}], "main_hops": [{"hop": 1, "between_forms": ["C", "C"], "atoms_that_move_A": [["Al", 2.81]], "Al_at_the_top": {"neighbours_A": {"Ni": [2.29, 2.29, 2.29, 2.29]}, "next_atom_beyond_those_A": 3.16, "Voronoi_volume_A3": 15.6, "Bader_charge_e": 1.86}, "top_over_its_two_ends_eV": {"r²SCAN": [1.51, 1.51]}, "top_over_the_lowest_form_eV": {"r²SCAN": 1.99}}], "lowest_route_in_any_direction": {"hops_in_a_repeat": 1, "repeat_A": 2.86, "highest_hop": 1, "migration_barrier_eV": {"r²SCAN": 1.99, "PBEsol": 1.91, "RPBE": 1.65}}}], "at_the_boundary": [{"defect": "the Al vacancy", "searched": {"PET-MAD": {"starts": 788, "forms": 264, "paths": 727}, "r²SCAN": {"forms": 19, "paths": 11, "further_tops_looked_at": 3}}, "forms": [{"form": "A", "antisites": ["Ni on Al, 3.4 Å from the empty site"], "element_of_the_empty_site": "Ni", "emptiest_Ni_site_before_it_was_emptied": {"height_A": 1.6, "neighbours_A": {"Al": [2.37, 2.37, 2.43, 2.43, 2.44, 2.44], "Ni": [2.48, 2.48, 2.68, 2.76, 2.86, 2.86]}, "next_atom_beyond_those_A": 3.4, "Voronoi_volume_A3": 11.3}, "nearest_atom_to_that_site_now_A": 2.27, "over_the_lowest_form_eV": {"r²SCAN": 0.0}}, {"form": "B", "antisites": ["Ni on Al, 4.6 Å from the empty site"], "element_of_the_empty_site": "Ni", "emptiest_Ni_site_before_it_was_emptied": {"height_A": 1.6, "neighbours_A": {"Al": [2.37, 2.37, 2.43, 2.43, 2.44, 2.44], "Ni": [2.48, 2.48, 2.68, 2.76, 2.86, 2.86]}, "next_atom_beyond_those_A": 3.4, "Voronoi_volume_A3": 11.3}, "nearest_atom_to_that_site_now_A": 2.26, "over_the_lowest_form_eV": {"r²SCAN": 0.03}}, {"form": "C", "antisites": ["Ni on Al, 4.4 Å from the empty site"], "element_of_the_empty_site": "Ni", "emptiest_Ni_site_before_it_was_emptied": {"height_A": 1.6, "neighbours_A": {"Al": [2.37, 2.37, 2.43, 2.43, 2.44, 2.44], "Ni": [2.48, 2.48, 2.68, 2.76, 2.86, 2.86]}, "next_atom_beyond_those_A": 3.4, "Voronoi_volume_A3": 11.3}, "nearest_atom_to_that_site_now_A": 2.27, "over_the_lowest_form_eV": {"r²SCAN": 0.07}}, {"form": "D", "antisites": ["Ni on Al, 4.9 Å from the empty site"], "element_of_the_empty_site": "Ni", "emptiest_Ni_site_before_it_was_emptied": {"height_A": 4.05, "neighbours_A": {"Al": [2.47, 2.47, 2.48, 2.48, 2.49, 2.49, 2.5, 2.5], "Ni": [2.75, 2.86, 2.86, 2.86, 2.89, 2.9]}, "next_atom_beyond_those_A": 3.96, "Voronoi_volume_A3": 11.7}, "nearest_atom_to_that_site_now_A": 2.36, "over_the_lowest_form_eV": {"r²SCAN": 0.11}}, {"form": "E", "antisites": ["Ni on Al, 2.4 Å from the empty site"], "element_of_the_empty_site": "Ni", "emptiest_Ni_site_before_it_was_emptied": {"height_A": 1.62, "neighbours_A": {"Al": [2.39, 2.42, 2.42, 2.45, 2.45, 2.47, 2.47], "Ni": [2.75, 2.78, 2.86, 2.86, 2.96]}, "next_atom_beyond_those_A": 3.73, "Voronoi_volume_A3": 12.1}, "nearest_atom_to_that_site_now_A": 2.2, "over_the_lowest_form_eV": {"r²SCAN": 0.14}}, {"form": "F", "antisites": ["Ni on Al, 4.7 Å from the empty site"], "element_of_the_empty_site": "Ni", "emptiest_Ni_site_before_it_was_emptied": {"height_A": 4.05, "neighbours_A": {"Al": [2.47, 2.47, 2.48, 2.48, 2.49, 2.49, 2.5, 2.5], "Ni": [2.75, 2.86, 2.86, 2.86, 2.89, 2.9]}, "next_atom_beyond_those_A": 3.96, "Voronoi_volume_A3": 11.7}, "nearest_atom_to_that_site_now_A": 2.41, "over_the_lowest_form_eV": {"r²SCAN": 0.16}}, {"form": "G", "antisites": ["Ni on Al, 2.4 Å from the empty site", "Ni on Al, 3.4 Å from the empty site"], "atoms_between_sites": ["Al"], "element_of_the_empty_site": "Ni", "emptiest_Ni_site_before_it_was_emptied": {"height_A": 1.6, "neighbours_A": {"Al": [2.37, 2.37, 2.43, 2.43, 2.44, 2.44], "Ni": [2.48, 2.48, 2.68, 2.76, 2.86, 2.86]}, "next_atom_beyond_those_A": 3.4, "Voronoi_volume_A3": 11.3}, "nearest_atom_to_that_site_now_A": 1.78, "over_the_lowest_form_eV": {"r²SCAN": 0.23}}, {"form": "H", "antisites": ["Ni on Al, 2.6 Å from the empty site"], "element_of_the_empty_site": "Ni", "emptiest_Ni_site_before_it_was_emptied": {"height_A": 0.35, "neighbours_A": {"Al": [2.4, 2.4, 2.42, 2.42, 2.57, 2.64], "Ni": [2.48, 2.48, 2.67, 2.86, 2.86, 2.96]}, "next_atom_beyond_those_A": 3.85, "Voronoi_volume_A3": 12.1}, "nearest_atom_to_that_site_now_A": 2.14, "over_the_lowest_form_eV": {"r²SCAN": 0.27}}, {"form": "I", "emptiest_Al_site_before_it_was_emptied": {"height_A": 0.75, "neighbours_A": {"Ni": [2.39, 2.44, 2.44, 2.5, 2.5, 2.57], "Al": [2.86, 2.86, 2.88, 2.91, 3.0, 3.0]}, "next_atom_beyond_those_A": 3.57, "Voronoi_volume_A3": 13.7}, "nearest_atom_to_that_site_now_A": 2.31, "over_the_lowest_form_eV": {"r²SCAN": 0.55}}, {"form": "J", "antisites": ["Al on Ni, 3.9 Å from the empty site", "Ni on Al, 2.5 Å from the empty site", "Ni on Al, 2.5 Å from the empty site"], "element_of_the_empty_site": "Ni", "emptiest_Ni_site_before_it_was_emptied": {"height_A": 1.62, "neighbours_A": {"Al": [2.39, 2.42, 2.42, 2.45, 2.45, 2.47, 2.47], "Ni": [2.75, 2.78, 2.86, 2.86, 2.96]}, "next_atom_beyond_those_A": 3.73, "Voronoi_volume_A3": 12.1}, "nearest_atom_to_that_site_now_A": 2.15, "over_the_lowest_form_eV": {"r²SCAN": 0.55}}, {"form": "K", "antisites": ["Al on Ni, 2.9 Å from the empty site", "Ni on Al, 2.4 Å from the empty site", "Ni on Al, 3.8 Å from the empty site"], "element_of_the_empty_site": "Ni", "emptiest_Ni_site_before_it_was_emptied": {"height_A": 0.35, "neighbours_A": {"Al": [2.4, 2.4, 2.42, 2.42, 2.57, 2.64], "Ni": [2.48, 2.48, 2.67, 2.86, 2.86, 2.96]}, "next_atom_beyond_those_A": 3.85, "Voronoi_volume_A3": 12.1}, "nearest_atom_to_that_site_now_A": 2.28, "over_the_lowest_form_eV": {"r²SCAN": 0.97}}, {"form": "L", "antisites": ["Al on Ni, 2.6 Å from the empty site", "Ni on Al, 4.7 Å from the empty site"], "element_of_the_empty_site": "Al", "emptiest_Al_site_before_it_was_emptied": {"height_A": 0.75, "neighbours_A": {"Ni": [2.39, 2.44, 2.44, 2.5, 2.5, 2.57], "Al": [2.86, 2.86, 2.88, 2.91, 3.0, 3.0]}, "next_atom_beyond_those_A": 3.57, "Voronoi_volume_A3": 13.7}, "nearest_atom_to_that_site_now_A": 2.27, "over_the_lowest_form_eV": {"r²SCAN": 1.02}}, {"form": "M", "antisites": ["Al on Ni, 2.4 Å from the empty site", "Ni on Al, 4.7 Å from the empty site"], "element_of_the_empty_site": "Al", "emptiest_Al_site_before_it_was_emptied": {"height_A": 0.75, "neighbours_A": {"Ni": [2.42, 2.42, 2.47, 2.47, 2.56, 2.56]}, "next_atom_beyond_those_A": 2.86, "Voronoi_volume_A3": 13.6}, "nearest_atom_to_that_site_now_A": 2.36, "over_the_lowest_form_eV": {"r²SCAN": 1.3}}, {"form": "N", "antisites": ["Al on Ni, 3.9 Å from the empty site", "Ni on Al, 2.4 Å from the empty site", "Ni on Al, 4.2 Å from the empty site"], "element_of_the_empty_site": "Ni", "emptiest_Ni_site_before_it_was_emptied": {"height_A": 0.35, "neighbours_A": {"Al": [2.4, 2.4, 2.42, 2.42, 2.57, 2.64], "Ni": [2.48, 2.48, 2.67, 2.86, 2.86, 2.96]}, "next_atom_beyond_those_A": 3.85, "Voronoi_volume_A3": 12.1}, "nearest_atom_to_that_site_now_A": 2.08, "over_the_lowest_form_eV": {"r²SCAN": 1.31}}], "main_hops": [{"hop": 1, "between_forms": ["I", "I"], "atoms_that_move_A": [["Al", 2.65]], "Al_at_the_top": {"height_A": 0.46, "neighbours_A": {"Ni": [2.28, 2.37, 2.43, 2.56, 2.65, 2.88], "Al": [2.73]}, "next_atom_beyond_those_A": 3.02, "Voronoi_volume_A3": 16.0, "Bader_charge_e": 1.65}, "top_over_its_two_ends_eV": {"r²SCAN": [0.32, 0.32]}, "top_over_the_lowest_form_eV": {"r²SCAN": 0.87}}, {"hop": 2, "between_forms": ["K", "M"], "atoms_that_move_A": [["Ni", 2.39]], "Ni_at_the_top": {"height_A": 0.42, "neighbours_A": {"Al": [2.44, 2.45, 2.52, 2.56, 2.76], "Ni": [2.48, 2.52, 2.74, 3.03]}, "next_atom_beyond_those_A": 3.09, "Voronoi_volume_A3": 15.3}, "top_over_its_two_ends_eV": {"r²SCAN": [0.56, 0.22]}, "top_over_the_lowest_form_eV": {"r²SCAN": 1.52}}, {"hop": 3, "between_forms": ["E", "N"], "atoms_that_move_A": [["Ni", 2.26], ["Al", 2.05]], "Ni_at_the_top": {"height_A": 0.26, "neighbours_A": {"Al": [2.34, 2.43, 2.5, 2.53, 2.79], "Ni": [2.47, 2.49, 2.58]}, "next_atom_beyond_those_A": 3.01, "Voronoi_volume_A3": 13.9, "Bader_charge_e": -1.19}, "top_over_its_two_ends_eV": {"r²SCAN": [1.46, 0.29]}, "top_over_the_lowest_form_eV": {"r²SCAN": 1.6}}, {"hop": 4, "between_forms": ["J", "N"], "atoms_that_move_A": [["Ni", 2.3], ["Al", 1.99], ["Al", 1.88]], "Ni_at_the_top": {"height_A": 0.53, "neighbours_A": {"Al": [2.22, 2.24, 2.28, 2.37], "Ni": [2.36, 2.58]}, "next_atom_beyond_those_A": 2.81, "Voronoi_volume_A3": 12.5}, "top_over_its_two_ends_eV": {"r²SCAN": [1.14, 0.39]}, "top_over_the_lowest_form_eV": {"r²SCAN": 1.7}}, {"hop": 5, "between_forms": ["G", "L"], "atoms_that_move_A": [["Ni", 2.87]], "Ni_at_the_top": {"height_A": 1.24, "neighbours_A": {"Al": [2.26, 2.33, 2.34, 2.72], "Ni": [2.42, 2.54, 2.56]}, "next_atom_beyond_those_A": 2.96, "Voronoi_volume_A3": 14.3}, "top_over_its_two_ends_eV": {"r²SCAN": [1.48, 0.7]}, "top_over_the_lowest_form_eV": {"r²SCAN": 1.71}}], "lowest_route_along_[001]": {"hops_in_a_repeat": 1, "repeat_A": {"[001]": 2.86, "[1-20]": 0.0}, "highest_hop": 1, "migration_barrier_eV": {"r²SCAN": 0.87, "PBEsol": 0.92, "RPBE": 0.81}}, "lowest_route_along_[1-20]": {"hops_in_a_repeat": 10, "repeat_A": {"[001]": 0.0, "[1-20]": 6.4}, "highest_hop": 5, "migration_barrier_eV": {"r²SCAN": 1.71, "PBEsol": 1.75, "RPBE": 1.5}}}], "result": {"in the perfect crystal": {"migration_barrier_eV": {"r²SCAN": 1.99, "PBEsol": 1.91, "RPBE": 1.65}}, "along [001]": {"migration_barrier_eV": {"r²SCAN": 0.87, "PBEsol": 0.92, "RPBE": 0.81}}, "along [1-20]": {"migration_barrier_eV": {"r²SCAN": 1.71, "PBEsol": 1.75, "RPBE": 1.5}}, "segregation_energy_eV_negative_if_bound": {"r²SCAN": -0.36, "PBEsol": -0.27, "RPBE": -0.33}, "easiest_top_over_the_lowest_state_in_the_perfect_crystal_eV": {"r²SCAN": 0.51, "PBEsol": 0.65, "RPBE": 0.48}, "easiest_direction_less_the_perfect_crystal_eV": {"r²SCAN": -1.12, "PBEsol": -0.98, "RPBE": -0.84}, "agreement": "The methods agree on the sign. In r²SCAN, PBEsol and RPBE the migration barrier is lower along the boundary. They span 0.28 eV, or 25% of the largest.", "with_the_segregation_energy_counted": {"about": "That difference plus the segregation energy is the change in the activation energy of the flux that this defect carries, while it's dilute and in equilibrium with the perfect crystal. A strongly bound one soon fills its sites, and then gains less. Another defect may carry more.", "easiest_direction_less_the_perfect_crystal_eV": {"r²SCAN": -1.48, "PBEsol": -1.26, "RPBE": -1.17}, "agreement": "The methods agree on the sign. In r²SCAN, PBEsol and RPBE that flux has a lower activation energy along the boundary. They span 0.31 eV, or 21% of the largest."}, "log10_rates": {"about": "The common logarithm of (kT/h) exp(−E/kT), per second, with that migration barrier as E. The prefactor is assumed, and entropies and correlation are left out, so it may be off by a few powers of ten. It's for a defect that is already there.", "at_100_C": {"easiest direction": {"r²SCAN": 1.1, "PBEsol": 0.5, "RPBE": 2.0, "spread": 1.5}, "perfect crystal": {"r²SCAN": -14.0, "PBEsol": -12.9, "RPBE": -9.4, "spread": 4.6}}, "at_400_C": {"easiest direction": {"r²SCAN": 6.6, "PBEsol": 6.3, "RPBE": 7.1, "spread": 0.8}, "perfect crystal": {"r²SCAN": -1.8, "PBEsol": -1.2, "RPBE": 0.8, "spread": 2.6}}}}, "structures": {"of": "the Al vacancy, at the boundary, relaxed in r²SCAN", "cell_A": [[5.7275, 6.4036, 0.0], [-5.7275, 6.4036, 0.0], [0.0, 0.0, 28.8485]], "boundary_at_z_A": 14.42, "symbols": "Ni Ni Ni Ni Ni Ni Ni Ni Ni Ni Ni Ni Al Al Al Al Al Al Al Al Al Al Al Al Ni Ni Ni Ni Ni Ni Ni Ni Ni Ni Ni Ni Ni Ni Ni Ni Ni Ni Ni Ni Ni Ni Ni Ni Ni Ni Ni Ni Ni Ni Ni Ni Ni Ni Ni Ni Ni Ni Ni Ni Ni Ni Ni Ni Ni Ni Ni Ni Ni Ni Ni Ni Ni Ni Ni Ni Ni Ni Ni Ni Ni Ni Ni Ni Ni Ni Ni Ni Ni Ni Ni Ni Ni Ni Ni Ni Al Al Al Al Al Al Al Al Al Al Al Al Al Al Al Al Al Al Al Al Al Al Al Al Al Al Al Al Al Al Al Al Al Al Al Al Al Al Al Al Al Al Al Al Al Al Al Al Al Al Al Al Al Al Al Al Al Al Al Al Al Al Al Al Al Al Al Al Al Al Al Al Al Al Al", "lowest_form_A": [[-0.72, 12.58, 1.6], [-2.15, 10.45, 27.23], [-2.15, 6.72, 28.5], [2.15, 6.18, 1.6], [0.72, 4.04, 27.23], [0.72, 0.32, 28.5], [2.15, 12.58, 1.6], [0.72, 10.45, 27.23], [0.72, 6.72, 28.5], [5.01, 12.58, 1.6], [3.58, 10.45, 27.23], [3.58, 6.72, 28.5], [-2.15, 10.8, 0.75], [-2.15, 8.12, 1.89], [-0.72, 8.63, 28.1], [0.72, 4.4, 0.75], [0.72, 1.72, 1.89], [2.15, 2.23, 28.1], [0.72, 10.8, 0.75], [0.72, 8.12, 1.89], [2.15, 8.63, 28.1], [3.58, 10.8, 0.75], [3.58, 8.12, 1.89], [5.01, 8.63, 28.1], [-0.72, 10.02, 2.64], [-0.72, 7.52, 3.93], [-0.72, 11.3, 5.27], [-0.72, 8.74, 6.5], [-0.72, 12.61, 7.83], [-0.72, 10.07, 9.1], [-0.71, 7.48, 10.38], [-0.78, 11.3, 11.74], [-0.73, 8.76, 12.8], [-0.82, 12.59, 14.12], [-2.15, 6.68, 16.02], [-2.15, 9.3, 17.03], [-2.15, 11.72, 18.34], [-2.15, 7.93, 19.69], [-2.15, 10.49, 20.9], [-2.15, 6.62, 22.22], [-2.15, 9.16, 23.49], [-2.15, 11.74, 24.79], [-2.15, 7.92, 26.1], [2.15, 3.61, 2.64], [2.15, 1.12, 3.93], [2.15, 4.89, 5.28], [2.15, 2.34, 6.5], [2.15, 6.21, 7.83], [2.15, 3.66, 9.1], [2.14, 1.08, 10.38], [2.21, 4.89, 11.75], [2.16, 2.36, 12.8], [-2.15, 10.44, 14.16], [0.79, 0.29, 15.99], [0.72, 2.83, 17.05], [0.75, 5.33, 18.3], [0.7, 1.54, 19.65], [0.71, 4.1, 20.89], [0.71, 0.22, 22.21], [0.71, 2.75, 23.5], [0.72, 5.34, 24.78], [0.71, 1.51, 26.1], [2.15, 10.02, 2.64], [2.15, 7.52, 3.93], [2.15, 11.29, 5.28], [2.15, 8.74, 6.5], [2.14, 12.61, 7.84], [2.14, 10.07, 9.12], [2.14, 7.5, 10.39], [2.11, 11.29, 11.73], [2.14, 8.78, 12.85], [2.15, 12.49, 14.08], [0.63, 6.69, 16.0], [0.71, 9.23, 17.05], [0.68, 11.73, 18.3], [0.72, 7.94, 19.65], [0.71, 10.5, 20.89], [0.72, 6.62, 22.21], [0.72, 9.16, 23.5], [0.72, 11.74, 24.79], [0.72, 7.92, 26.1], [5.01, 10.02, 2.64], [5.01, 7.52, 3.93], [5.01, 11.3, 5.28], [5.01, 8.74, 6.5], [5.01, 12.61, 7.84], [5.02, 10.07, 9.12], [5.01, 7.49, 10.39], [5.04, 11.29, 11.73], [5.02, 8.78, 12.85], [5.0, 12.49, 14.08], [2.25, 6.19, 14.13], [3.58, 9.25, 17.06], [3.58, 11.73, 18.33], [3.58, 7.92, 19.6], [3.58, 10.5, 20.88], [3.58, 6.62, 22.21], [3.58, 9.16, 23.49], [3.58, 11.74, 24.78], [3.58, 7.92, 26.1], [-2.15, 11.94, 3.39], [-2.15, 9.4, 4.59], [-2.15, 6.83, 5.89], [-2.15, 10.68, 7.18], [-2.15, 8.13, 8.45], [-2.15, 11.98, 9.76], [-2.15, 9.41, 10.99], [-2.15, 6.83, 12.3], [-0.76, 8.5, 15.14], [-0.76, 11.21, 16.24], [-0.73, 7.32, 17.8], [-0.72, 9.84, 18.98], [-0.72, 12.41, 20.27], [-0.71, 8.56, 21.58], [-0.72, 11.1, 22.84], [-0.71, 7.26, 24.15], [-0.72, 9.81, 25.38], [-0.72, 12.37, 26.72], [0.72, 5.54, 3.4], [0.72, 2.99, 4.59], [0.72, 0.43, 5.89], [0.71, 4.27, 7.19], [0.71, 1.73, 8.45], [0.73, 5.56, 9.78], [0.73, 3.02, 11.0], [0.7, 0.44, 12.34], [0.82, 4.22, 13.72], [2.18, 2.09, 15.14], [2.18, 4.8, 16.24], [2.16, 0.92, 17.8], [2.15, 3.44, 18.98], [2.15, 6.0, 20.27], [2.13, 2.15, 21.58], [2.14, 4.7, 22.84], [2.14, 0.85, 24.15], [2.15, 3.4, 25.38], [2.15, 5.97, 26.72], [0.72, 11.94, 3.4], [0.72, 9.4, 4.59], [0.72, 6.83, 5.89], [0.72, 10.68, 7.19], [0.72, 8.13, 8.45], [0.7, 11.97, 9.78], [0.7, 9.42, 11.0], [0.73, 6.84, 12.35], [0.6, 10.62, 13.72], [2.15, 8.42, 15.2], [2.14, 11.11, 16.3], [2.18, 7.28, 17.7], [2.14, 9.85, 18.98], [2.14, 12.4, 20.27], [2.16, 8.56, 21.56], [2.15, 11.1, 22.84], [2.15, 7.25, 24.15], [2.15, 9.81, 25.38], [2.15, 12.38, 26.72], [3.58, 11.94, 3.4], [3.58, 9.4, 4.59], [3.58, 6.83, 5.88], [3.58, 10.68, 7.2], [3.58, 8.14, 8.45], [3.58, 11.97, 9.78], [3.58, 9.42, 11.0], [3.58, 6.87, 12.29], [3.58, 10.58, 13.7], [5.0, 8.42, 15.2], [5.01, 11.12, 16.3], [4.97, 7.28, 17.7], [5.02, 9.85, 18.98], [5.02, 12.4, 20.27], [5.0, 8.56, 21.56], [5.01, 11.1, 22.84], [5.01, 7.25, 24.15], [5.01, 9.81, 25.38], [5.01, 12.38, 26.72]], "top_of_the_easiest_route_A": [[-0.72, 12.58, 1.6], [-2.15, 10.45, 27.23], [-2.15, 6.72, 28.5], [2.15, 6.18, 1.6], [0.72, 4.04, 27.23], [0.72, 0.32, 28.5], [2.15, 12.58, 1.6], [0.72, 10.45, 27.23], [0.72, 6.72, 28.5], [5.01, 12.58, 1.6], [3.58, 10.45, 27.23], [3.58, 6.72, 28.5], [-2.15, 10.8, 0.75], [-2.15, 8.12, 1.89], [-0.72, 8.63, 28.1], [0.72, 4.4, 0.75], [0.72, 1.72, 1.89], [2.15, 2.23, 28.1], [0.72, 10.8, 0.75], [0.72, 8.12, 1.89], [2.15, 8.63, 28.1], [3.58, 10.8, 0.75], [3.58, 8.12, 1.89], [5.01, 8.63, 28.1], [-0.72, 10.02, 2.64], [-0.72, 7.52, 3.92], [-0.72, 11.3, 5.27], [-0.72, 8.75, 6.49], [-0.72, 12.62, 7.82], [-0.72, 10.08, 9.11], [-0.75, 7.5, 10.35], [-0.71, 11.33, 11.69], [-0.82, 8.8, 12.9], [-0.65, 12.53, 14.09], [-2.11, 6.45, 16.12], [-2.13, 9.19, 17.12], [-2.14, 11.69, 18.33], [-2.13, 7.9, 19.7], [-2.14, 10.46, 20.92], [-2.14, 6.6, 22.24], [-2.14, 9.14, 23.52], [-2.14, 11.72, 24.8], [-2.14, 7.91, 26.1], [2.15, 3.62, 2.64], [2.14, 1.12, 3.92], [2.14, 4.89, 5.27], [2.14, 2.35, 6.49], [2.13, 6.21, 7.82], [2.13, 3.68, 9.1], [2.14, 1.11, 10.35], [2.11, 4.94, 11.68], [2.15, 2.42, 12.82], [2.07, 6.16, 14.07], [0.84, 0.22, 16.0], [0.76, 2.75, 17.1], [0.71, 5.26, 18.35], [0.73, 1.47, 19.68], [0.72, 4.04, 20.91], [0.72, 0.18, 22.23], [0.72, 2.73, 23.51], [0.72, 5.32, 24.79], [0.72, 1.5, 26.1], [2.15, 10.02, 2.64], [2.14, 7.52, 3.92], [2.14, 11.3, 5.27], [2.14, 8.74, 6.49], [2.13, 12.63, 7.81], [2.13, 10.07, 9.12], [2.12, 7.49, 10.39], [2.14, 11.3, 11.68], [2.1, 8.76, 12.84], [2.21, 12.51, 14.08], [0.64, 6.57, 16.0], [0.71, 9.18, 17.12], [0.74, 11.68, 18.36], [0.72, 7.89, 19.69], [0.73, 10.45, 20.92], [0.72, 6.59, 22.23], [0.73, 9.14, 23.51], [0.72, 11.72, 24.79], [0.72, 7.91, 26.1], [5.01, 10.02, 2.64], [5.0, 7.52, 3.92], [5.0, 11.3, 5.27], [5.0, 8.75, 6.5], [5.0, 12.62, 7.8], [4.99, 10.07, 9.1], [5.01, 7.49, 10.38], [4.97, 11.31, 11.67], [5.04, 8.77, 12.83], [4.91, 12.53, 14.09], [3.57, 6.61, 15.99], [3.58, 9.12, 17.06], [3.6, 11.64, 18.37], [3.59, 7.87, 19.65], [3.59, 10.45, 20.9], [3.59, 6.58, 22.23], [3.59, 9.14, 23.5], [3.58, 11.73, 24.79], [3.58, 7.91, 26.11], [-2.15, 11.95, 3.39], [-2.15, 9.4, 4.58], [-2.16, 6.84, 5.87], [-2.15, 10.68, 7.18], [-2.16, 8.15, 8.43], [-2.16, 11.99, 9.75], [-2.16, 9.44, 10.98], [-2.17, 6.86, 12.26], [-2.17, 10.73, 13.65], [-0.69, 11.07, 16.29], [-0.71, 7.27, 17.81], [-0.71, 9.81, 19.02], [-0.7, 12.35, 20.29], [-0.7, 8.52, 21.6], [-0.71, 11.07, 22.86], [-0.71, 7.24, 24.16], [-0.71, 9.79, 25.39], [-0.71, 12.37, 26.73], [0.71, 5.54, 3.39], [0.71, 3.0, 4.58], [0.7, 0.44, 5.87], [0.7, 4.28, 7.18], [0.7, 1.74, 8.43], [0.69, 5.58, 9.74], [0.7, 3.03, 10.97], [0.74, 0.46, 12.3], [0.67, 4.23, 13.67], [3.21, 1.92, 14.88], [2.15, 4.64, 16.28], [2.18, 0.86, 17.81], [2.16, 3.4, 19.01], [2.15, 5.95, 20.29], [2.15, 2.12, 21.6], [2.15, 4.67, 22.86], [2.15, 0.83, 24.16], [2.15, 3.39, 25.39], [2.15, 5.97, 26.73], [0.71, 11.95, 3.39], [0.71, 9.4, 4.58], [0.71, 6.84, 5.87], [0.71, 10.68, 7.18], [0.7, 8.14, 8.44], [0.71, 11.98, 9.75], [0.68, 9.41, 11.01], [0.64, 6.87, 12.31], [0.73, 10.6, 13.68], [2.05, 8.4, 15.18], [2.14, 11.01, 16.33], [2.13, 7.22, 17.78], [2.16, 9.78, 19.01], [2.16, 12.36, 20.3], [2.16, 8.52, 21.59], [2.16, 11.07, 22.85], [2.16, 7.23, 24.16], [2.15, 9.79, 25.39], [2.15, 12.37, 26.73], [3.58, 11.95, 3.39], [3.57, 9.4, 4.58], [3.57, 6.84, 5.88], [3.56, 10.68, 7.18], [3.56, 8.13, 8.45], [3.56, 11.98, 9.73], [3.56, 9.4, 11.0], [3.57, 6.86, 12.33], [3.57, 10.56, 13.68], [5.09, 8.39, 15.17], [5.04, 10.98, 16.33], [5.04, 7.22, 17.76], [5.03, 9.77, 19.0], [5.02, 12.36, 20.3], [5.01, 8.51, 21.58], [5.02, 11.07, 22.85], [5.01, 7.23, 24.16], [5.01, 9.8, 25.39], [5.01, 12.37, 26.73]]}, "run_times": ["search for forms and paths on the learned potential PET-MAD (175 atoms): 6,044 s on 16 vCPUs (Intel Xeon).", "r²SCAN relaxations of forms, paths and saddles in the DFT code, 34 runs (127 to 175 atoms): 126 to 1,631 s each on 8 vCPUs (AMD EPYC, Intel Xeon).", "search for forms and paths on the learned potential PET-MAD, 7 runs (127 to 175 atoms): 5 to 911 s each on 8 vCPUs (AMD EPYC, Intel Xeon).", "r²SCAN single point, with a search for lower electronic states, in the DFT code, 16 runs (127 to 176 atoms): 32 to 52 s each on one H200.", "r²SCAN single point, with a search for lower electronic states, in the DFT code, 14 runs (175 atoms): 596 to 3,024 s each on 16 vCPUs (AMD EPYC, Intel Xeon).", "PBEsol stresses of the perfect crystal, for its lattice, in the DFT code (2 atoms): 5 s on 16 vCPUs (AMD EPYC).", "PBEsol single point, with a search for lower electronic states, in the DFT code, 2 runs (175 atoms): 24 to 34 s each on one H100.", "PBEsol single point, with a search for lower electronic states, in the DFT code, 3 runs (175 atoms): 310 to 800 s each on 16 vCPUs (AMD EPYC, Intel Xeon).", "RPBE stresses of the perfect crystal, for its lattice, in the DFT code (2 atoms): 7 s on 16 vCPUs (AMD EPYC).", "RPBE single point, with a search for lower electronic states, in the DFT code, 4 runs (128 to 175 atoms): 18 to 35 s each on one H100.", "RPBE single point, with a search for lower electronic states, in the DFT code, 2 runs (175 atoms): 306 to 332 s each on 16 vCPUs (AMD EPYC, Intel Xeon).", "PBEsol single point, with a search for lower electronic states, in the DFT code, 4 runs (127 to 176 atoms): 18 to 26 s each on one H200.", "RPBE single point, with a search for lower electronic states, in the DFT code, 3 runs (127 to 176 atoms): 18 to 27 s each on one H200."]}